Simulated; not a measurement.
{"formula": "Hf8Rh3Ag", "space_group": "P4/mmm", "property": "orbital make-up of the electronic states", "method": {"name": "r²SCAN, with Löwdin's projections of the states", "program": "our DFT code", "known_error": "In our tests on 61 crystals, our DFT code and VASP agreed within 0.05 eV on a centre and 1 point on a share nine times in ten, but another choice of orbitals often changes a share by 10 to 60% of itself, and typically moves a centre by 0.1 eV, or by 0.3 for an early metal's d and 0.7 for a metal's p."}, "notes": ["Our DFT code projects the states on free atoms' orbitals, made orthogonal by Löwdin's method, and our own script averages over energy, so counts and shares are approximate.", "A shell's centre is the mean energy of the middle 80% of its filled states, over all its element's atoms, and its marks are the means around their 10% and 90% points. Its count includes its share of the bonds, so a formally empty shell has one too.", "Energies are from the Fermi level, and states are counted down to −12 eV, or −17 for Hf 5d. A shell may have gaps between its marks, so its centre is a mean and needn't be a level. Weight in a distant band can pull a mark far out, and the centre too.", "Densities of states are of both spins, and are converged to about 5%, except beside narrow peaks and in dips. Those at the Fermi level are averaged over about 0.1 eV, so beside a steep edge they take in its tail.", "The rest of the states lies in shells that aren't named, such as most elements' outer s, or in no orbital, as between the atoms. Most metals' empty p shells aren't projected on, so their neighbours' counts and shares take in part of that weight.", "These states are calculated without spin–orbit coupling, which would split Hf 5d."], "structure": {"cell": {"a": 3.239, "c": 21.809}, "sites": [["Hf", "2g", 0, 0, 0.1672], ["Hf", "2g", 0, 0, 0.3184], ["Hf", "2h", 0.5, 0.5, 0.0754], ["Hf", "2h", 0.5, 0.5, 0.4112], ["Rh", "1a", 0, 0, 0], ["Rh", "2h", 0.5, 0.5, 0.2426], ["Ag", "1b", 0, 0, 0.5]], "relaxed_in": "r²SCAN", "starting_structure": "a guess, made by putting other elements into another crystal's structure, and relaxing or resizing it with learned potentials"}, "values": {"filled_shells": {"Hf 5d": {"electrons_per_atom": 3.0, "centre_eV": -1.89, "lower_mark_eV": -4.3, "upper_mark_eV": -0.4}, "Rh 4d": {"electrons_per_atom": 8.3, "centre_eV": -3.17, "lower_mark_eV": -4.4, "upper_mark_eV": -1.5}, "Ag 4d": {"electrons_per_atom": 9.7, "centre_eV": -5.38, "lower_mark_eV": -5.9, "upper_mark_eV": -4.4}}, "states_at_the_fermi_level_per_eV_per_atom": 0.61, "mean_states_per_eV_per_atom_in_ranges_from_the_fermi_level": {"−1.5 to 0 eV": 0.92, "−0.3 to 0 eV": 0.63, "0 to 0.3 eV": 0.56, "0 to 1.5 eV": 0.65}, "shares_at_the_fermi_level_percent": {"Hf 5d": 57, "Rh 4d": 25, "Ag 4d": 1, "the rest": 18}, "states_at_the_fermi_level_per_eV_per_atom_of_its_element": {"Hf 5d": 0.52, "Rh 4d": 0.62, "Ag 4d": 0.048}}, "ground_state": {"method": "r²SCAN", "program": "our DFT code", "energy_above_hull_meV_per_atom": 0, "magnetic_order": "none"}, "notes_on_the_results": {"notes": ["Within 1.5 eV of the Fermi level the density of states, per eV and atom and averaged over about 0.1 eV, is highest (1.81) at −0.70 eV. It stays above half of that from −1.03 to −0.43 eV. Within 1.5 eV of the Fermi level it is lowest (0.43) at the lower end of that range."]}, "run_times": {"this_property": ["Our DFT code, r²SCAN single point with density of states (12 atoms, 363 k-points, 1,200-point k-mesh for the density of states): 43 s on 16 vCPUs (AMD EPYC)."]}}